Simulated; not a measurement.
{"material": "Pnma Sn₂S₃(001) on R-3m Sb₂Te₃(0001)", "family": "junctions of semiconductors and insulators", "design": {"substrate": "Sb2Te3", "film": "Sn2S3", "fit": 1}, "method": "One abrupt interface between two stoichiometric slabs in vacuum, at 0 K, with the film strained to the substrate. Indices are on the axes of each space group's standard setting. Each crystal was relaxed beforehand in r²SCAN+rVV10 in VASP. The learned potential PET-MAD ranked its faces and endings, and with D3 chose the arrangement, and but for magnetic metals and some other magnets set the film's thinning and inner displacements and each slab's far face, which DFT holds as they are. r²SCAN+rVV10 in our DFT code (PAW, 480 eV, dipole correction) relaxed up to 6 Å on each side of the interface, and the same atoms of each slab alone, for up to three pairs of endings. The values are those of the pair with the highest work of separation less the cost of its two cuts, which is the potential's. Band edges are those of the unstrained bulk crystals in HSE06, plus any spin–orbit shift, lined up by the atoms' potentials in each slab's middle, and followed to the interface along any field there. The spin–orbit shifts of Sb₂Te₃ are HSE06's own, on that build. They're how far the whole zone's edges move, against the mean potential, when the coupling is turned on. The spin–orbit shifts of Sn₂S₃ are from r²SCAN in VASP.", "check_against_measurements": {"summary": "The valence offsets were compared with published measurements on 103 pairs, whatever face was measured, and the conduction offsets on 40, many of them derived from measured gaps. They were 0.91 and 0.93 eV off (root mean square). Half of the valence offsets were within 0.38 eV, but 19 missed by over 1 eV, and the worst by 3.9 eV. Sorted afterwards, those with a face that is said to be made neutral by a partly filled plane, or with a warning of a field, did no better than predicting no change, and those with a gap of over 6 eV were about 1.2 eV off. The work and the dipole are unchecked. About a fifth of the library was added after this comparison: most of its magnets, ordered alloys and semimetals, every crystal of over 24 atoms, and those with Pr, Nd or a noble gas.", "properties": {"valence offset": {"bar": "missed, with a mean error in a change of 0.92 eV, against a bar of 0.35 and 1.76 for predicting no change", "least_change_taken_as_resolved": "0.95 eV"}, "conduction offset": {"bar": "missed, with a mean error in a change of 0.70 eV, against a bar of 0.35 and 1.42 for predicting no change", "least_change_taken_as_resolved": "0.95 eV"}}}, "known_limit": "Our DFT code often warns that a k-mesh, which is shifted off Γ, lacks the crystal's symmetry. For 107 bulk crystals with that warning, the HSE06 gaps were within 0.1 eV of VASP's. Its effect on the slabs is untested.", "warnings": ["Nothing tests how far the two crystals would react in time, or whether this interface could be grown. Other faces, endings or oxygen contents can give very different values."], "caution": "Some of these results are doubtful; see the notes after them.", "substrate": {"formula": "Sb2Te3", "space_group": "R-3m", "lattice_lengths_A": [4.282, 4.282, 31.137], "face": "(0001)", "cells_in_the_ending": 1, "outer_planes_before_relaxing": "Te, Sb at 1.7 Å", "on_the_relaxed_bare_face": "each element's outermost atom lies at a depth of 0.0 Å for Te and 1.7 Å for Sb", "hse06_gap_eV": null, "r2scan_rvv10_gap_without_spin_orbit_coupling_eV": 0.32, "spin_orbit_coupling_included": true, "bare_ionisation_energy_eV": null, "bare_electron_affinity_eV": null}, "film": {"formula": "Sn2S3", "space_group": "Pnma", "lattice_lengths_A": [8.954, 3.755, 14.103], "face": "(001)", "cells_in_the_ending": 1, "outer_planes_before_relaxing": "S, Sn at 0.6 Å, S at 1.5 Å, Sn at 2.3 Å", "on_the_relaxed_bare_face": "each element's outermost atom lies at a depth of 0.0 Å for S and 0.7 Å for Sn", "note": "The lattice lengths are the unstrained crystal's, and the bare levels the strained film's.", "hse06_gap_eV": 1.21, "r2scan_rvv10_gap_without_spin_orbit_coupling_eV": 0.81, "spin_orbit_coupling_included": true, "bare_ionisation_energy_eV": 5.55, "bare_electron_affinity_eV": 4.34}, "fit": "2 cells of Sn₂S₃(001) on 4 of Sb₂Te₃(0001), with [010] along [10-10], in 63.5 Å² and 140 atoms; the film is strained by −1.2% and −4.4% in the plane and +3.4% along its normal", "values": {"valence_offset_eV": null, "conduction_offset_eV": null, "work_of_separation_J_per_m2": 0.25, "shortest_distance_across_A": 3.56, "interface_dipole_eV": 0.19, "alignment": null}, "standard_errors": {}, "definitions": {"valence_offset_eV": "The film's valence edge less the substrate's.", "conduction_offset_eV": "The film's conduction edge less the substrate's.", "work_of_separation_J_per_m2": "The energy to part the interface into two relaxed slabs, with the film still strained.", "shortest_distance_across_A": "The shortest distance between an atom of the substrate and one of the film.", "interface_dipole_eV": "How far joining raises the film's levels against the substrate's, from where a common vacuum level puts them."}, "search": ["the learned potential PET-MAD, with D3's dispersion, relaxed 32 placings, and has a work of separation of 0.26 J/m² for this one", "Sb₂Te₃ ends, before relaxing and in one cell of its face, in Te, Sb at 1.7 Å", "Sn₂S₃ ends, before relaxing and in one cell of its face, in S, Sn at 0.6 Å, S at 1.5 Å, Sn at 2.3 Å"], "other_endings": [], "bonding": "shortest distance across 3.56 Å (S–Te, the film's atom first); contacts within 1.17 times their covalent radii and 0.7 Å of both atoms' shortest: none", "structure": {"cell_A": [[0.0, 7.417, 0.0], [-8.564, 0.0, 0.0], [0.0, 0.0, 72.0]], "symbols": "Te Sb Te Sb Te Te Sb Te Sb Te Te Sb Te Sb Te Te Sb Te Sb Te Te Sb Te Sb Te Te Sb Te Sb Te Te Sb Te Sb Te Te Sb Te Sb Te Te Sb Te Sb Te Te Sb Te Sb Te Te Sb Te Sb Te Te Sb Te Sb Te S Sn S Sn S S Sn S Sn S S Sn S Sn S S Sn S Sn S S Sn S Sn S S Sn S Sn S S Sn S Sn S S Sn S Sn S S Sn S Sn S S Sn S Sn S S Sn S Sn S S Sn S Sn S S Sn S Sn S S Sn S Sn S S Sn S Sn S S Sn S Sn S", "substrate_atoms": 60, "positions_from_the_learned_potential_A": [[-4.28, 0.0, 6.55], [-2.14, 1.24, 8.24], [-4.28, 2.47, 10.22], [-2.14, 3.71, 12.18], [-2.14, 1.24, 13.88], [-4.28, 2.47, 16.91], [-4.28, 0.0, 18.61], [-2.14, 1.24, 20.59], [-4.28, 2.47, 22.56], [-2.14, 3.71, 24.26], [-2.14, 1.24, 27.29], [-4.28, 2.47, 28.99], [-4.3, 7.41, 30.96], [-2.13, 1.21, 32.94], [-4.3, 2.48, 34.65], [-6.42, 3.71, 6.55], [-4.28, 4.95, 8.24], [-6.42, 6.18, 10.22], [-4.28, 7.42, 12.18], [-4.28, 4.94, 13.88], [-6.42, 6.18, 16.91], [-6.42, 3.71, 18.61], [-4.28, 4.94, 20.59], [-6.42, 6.18, 22.56], [-4.28, 7.42, 24.26], [-4.28, 4.94, 27.29], [-6.42, 6.18, 28.99], [-6.42, 3.72, 30.96], [-4.26, 4.95, 32.94], [-6.38, 6.18, 34.56], [-8.56, 0.0, 6.55], [-6.42, 1.24, 8.24], [-8.56, 2.47, 10.22], [-6.42, 3.71, 12.18], [-6.42, 1.24, 13.88], [-8.56, 2.47, 16.91], [-8.56, 0.0, 18.61], [-6.42, 1.24, 20.59], [-0.0, 2.47, 22.56], [-6.42, 3.71, 24.26], [-6.42, 1.24, 27.29], [-8.56, 2.47, 28.99], [-0.01, 0.02, 30.96], [-6.42, 1.25, 32.93], [-0.05, 2.48, 34.61], [-2.14, 3.71, 6.55], [-8.56, 4.95, 8.24], [-2.14, 6.18, 10.22], [-0.0, 7.42, 12.18], [-0.0, 4.94, 13.88], [-2.14, 6.18, 16.91], [-2.14, 3.71, 18.61], [-0.0, 4.94, 20.59], [-2.14, 6.18, 22.56], [-0.0, 7.42, 24.26], [-8.56, 4.94, 27.29], [-2.14, 6.18, 28.99], [-2.13, 3.7, 30.95], [-0.04, 4.91, 32.94], [-2.13, 6.18, 34.67], [-3.27, 0.62, 65.45], [-1.57, 6.18, 64.72], [-6.1, 6.18, 63.9], [-4.46, 0.62, 63.23], [-0.16, 0.62, 62.29], [-2.87, 6.18, 62.43], [-7.14, 6.18, 61.53], [-5.5, 0.62, 60.84], [-1.44, 0.61, 59.92], [-8.27, 6.19, 59.27], [-3.99, 6.18, 58.14], [-5.72, 0.61, 57.49], [-1.26, 0.63, 56.59], [-2.89, 6.18, 55.86], [-7.14, 6.19, 55.05], [-4.44, 0.62, 55.07], [-0.13, 0.63, 54.25], [-1.76, 6.18, 53.52], [-5.86, 6.19, 52.63], [-7.59, 0.62, 51.98], [-3.31, 0.62, 50.85], [-1.58, 6.19, 50.2], [-6.04, 6.18, 49.3], [-4.41, 0.63, 48.57], [-0.16, 0.61, 47.76], [-2.85, 6.19, 47.78], [-7.18, 6.18, 46.97], [-5.55, 0.62, 46.24], [-1.44, 0.61, 45.34], [-8.27, 6.19, 44.69], [-3.99, 6.18, 43.56], [-5.72, 0.61, 42.91], [-1.23, 0.62, 42.01], [-2.85, 6.18, 41.3], [-7.13, 6.18, 40.45], [-4.43, 0.62, 40.53], [-0.15, 0.62, 39.64], [-1.79, 6.18, 38.93], [-5.78, 6.18, 38.16], [-7.48, 0.62, 37.44], [-3.27, 4.33, 65.45], [-1.57, 2.47, 64.72], [-6.1, 2.47, 63.9], [-4.46, 4.33, 63.23], [-0.16, 4.33, 62.29], [-2.87, 2.47, 62.43], [-7.14, 2.47, 61.53], [-5.5, 4.33, 60.84], [-1.44, 4.31, 59.92], [-8.27, 2.48, 59.27], [-3.99, 2.48, 58.14], [-5.72, 4.32, 57.49], [-1.26, 4.33, 56.59], [-2.89, 2.47, 55.86], [-7.14, 2.48, 55.05], [-4.44, 4.33, 55.07], [-0.13, 4.34, 54.25], [-1.76, 2.47, 53.52], [-5.86, 2.48, 52.63], [-7.59, 4.32, 51.98], [-3.31, 4.33, 50.85], [-1.58, 2.49, 50.2], [-6.04, 2.47, 49.3], [-4.41, 4.33, 48.57], [-0.16, 4.32, 47.76], [-2.85, 2.48, 47.78], [-7.18, 2.47, 46.97], [-5.55, 4.33, 46.24], [-1.44, 4.31, 45.34], [-8.27, 2.48, 44.69], [-3.99, 2.48, 43.56], [-5.72, 4.32, 42.91], [-1.22, 4.33, 42.01], [-2.85, 2.47, 41.29], [-7.15, 2.47, 40.46], [-4.43, 4.33, 40.53], [-0.15, 4.33, 39.64], [-1.78, 2.47, 38.92], [-5.77, 2.47, 38.19], [-7.48, 4.33, 37.44]], "relaxed_positions_A": [[-4.28, 0.0, 6.55], [-2.14, 1.24, 8.24], [-4.28, 2.47, 10.22], [-2.14, 3.71, 12.18], [-2.14, 1.24, 13.88], [-4.28, 2.47, 16.91], [-4.28, 0.0, 18.61], [-2.14, 1.24, 20.59], [-4.28, 2.47, 22.56], [-2.14, 3.71, 24.26], [-2.14, 1.24, 27.29], [-4.28, 2.47, 28.99], [-4.3, 7.41, 30.97], [-2.13, 1.2, 32.96], [-4.3, 2.47, 34.68], [-6.42, 3.71, 6.55], [-4.28, 4.95, 8.24], [-6.42, 6.18, 10.22], [-4.28, 7.42, 12.18], [-4.28, 4.94, 13.88], [-6.42, 6.18, 16.91], [-6.42, 3.71, 18.61], [-4.28, 4.94, 20.59], [-6.42, 6.18, 22.56], [-4.28, 7.42, 24.26], [-4.28, 4.94, 27.29], [-6.42, 6.18, 28.99], [-6.42, 3.72, 30.97], [-4.27, 4.94, 32.96], [-6.38, 6.18, 34.59], [-8.56, 0.0, 6.55], [-6.42, 1.24, 8.24], [-8.56, 2.47, 10.22], [-6.42, 3.71, 12.18], [-6.42, 1.24, 13.88], [-8.56, 2.47, 16.91], [-8.56, 0.0, 18.61], [-6.42, 1.24, 20.59], [0.0, 2.47, 22.56], [-6.42, 3.71, 24.26], [-6.42, 1.24, 27.29], [-8.56, 2.47, 28.99], [-0.01, 0.01, 30.98], [-6.41, 1.24, 32.94], [-0.05, 2.46, 34.62], [-2.14, 3.71, 6.55], [-8.56, 4.95, 8.24], [-2.14, 6.18, 10.22], [0.0, 7.42, 12.18], [0.0, 4.94, 13.88], [-2.14, 6.18, 16.91], [-2.14, 3.71, 18.61], [0.0, 4.94, 20.59], [-2.14, 6.18, 22.56], [0.0, 7.42, 24.26], [-8.56, 4.94, 27.29], [-2.14, 6.18, 28.99], [-2.12, 3.69, 30.97], [-0.04, 4.9, 32.95], [-2.13, 6.17, 34.69], [-3.25, 0.62, 65.48], [-1.56, 6.18, 64.74], [-6.09, 6.18, 63.93], [-4.45, 0.62, 63.26], [-0.14, 0.61, 62.32], [-2.86, 6.18, 62.46], [-7.12, 6.18, 61.56], [-5.48, 0.62, 60.86], [-1.42, 0.6, 59.95], [-8.26, 6.18, 59.3], [-3.97, 6.18, 58.16], [-5.7, 0.61, 57.52], [-1.25, 0.62, 56.62], [-2.88, 6.18, 55.89], [-7.13, 6.19, 55.08], [-4.43, 0.61, 55.09], [-0.11, 0.62, 54.28], [-1.74, 6.18, 53.55], [-5.84, 6.19, 52.66], [-7.57, 0.61, 52.01], [-3.29, 0.62, 50.88], [-1.56, 6.19, 50.23], [-6.02, 6.18, 49.33], [-4.39, 0.62, 48.6], [-0.15, 0.61, 47.79], [-2.84, 6.19, 47.81], [-7.16, 6.17, 47.0], [-5.53, 0.62, 46.27], [-1.42, 0.6, 45.37], [-8.26, 6.18, 44.72], [-3.97, 6.18, 43.59], [-5.7, 0.61, 42.94], [-1.21, 0.62, 42.03], [-2.85, 6.18, 41.32], [-7.12, 6.18, 40.46], [-4.43, 0.61, 40.55], [-0.13, 0.61, 39.66], [-1.77, 6.18, 38.97], [-5.79, 6.18, 38.13], [-7.51, 0.61, 37.45], [-3.25, 4.33, 65.48], [-1.56, 2.47, 64.74], [-6.09, 2.47, 63.93], [-4.45, 4.32, 63.26], [-0.14, 4.32, 62.32], [-2.86, 2.47, 62.46], [-7.12, 2.47, 61.56], [-5.48, 4.33, 60.86], [-1.42, 4.31, 59.95], [-8.26, 2.47, 59.3], [-3.97, 2.47, 58.16], [-5.7, 4.31, 57.52], [-1.25, 4.33, 56.62], [-2.88, 2.47, 55.89], [-7.13, 2.48, 55.08], [-4.43, 4.32, 55.09], [-0.11, 4.33, 54.28], [-1.74, 2.47, 53.55], [-5.84, 2.48, 52.66], [-7.57, 4.32, 52.01], [-3.29, 4.32, 50.88], [-1.56, 2.48, 50.23], [-6.02, 2.47, 49.33], [-4.39, 4.33, 48.6], [-0.15, 4.32, 47.79], [-2.84, 2.48, 47.81], [-7.16, 2.46, 47.0], [-5.53, 4.33, 46.27], [-1.42, 4.31, 45.37], [-8.26, 2.47, 44.72], [-3.97, 2.47, 43.59], [-5.7, 4.31, 42.94], [-1.21, 4.32, 42.03], [-2.85, 2.47, 41.31], [-7.13, 2.47, 40.48], [-4.43, 4.32, 40.55], [-0.13, 4.32, 39.66], [-1.77, 2.47, 38.96], [-5.79, 2.47, 38.17], [-7.5, 4.33, 37.45]], "largest_force_eV_per_A": 0.034}, "notes_on_the_results": {"warnings": ["Over the whole zone, and with spin–orbit coupling, HSE06 leaves Sb₂Te₃ next to no gap, so it has no band edges to line up."], "why_null": "Values of hse06_gap_eV, bare_ionisation_energy_eV, bare_electron_affinity_eV, valence_offset_eV, conduction_offset_eV and alignment that aren't known to be sound are left out."}, "run_times": ["structure search with the learned potential PET-MAD and D3 (140 atoms): 201 s on 16 vCPUs (AMD EPYC).", "r²SCAN+rVV10 potentials and edges of a bulk crystal in our DFT code, 2 runs (5 to 20 atoms): 5 to 20 s each on 16 vCPUs (AMD EPYC).", "HSE06 band edges of a bulk crystal in our DFT code (5 atoms): 10 s on 16 vCPUs (AMD EPYC).", "HSE06 band edges of a bulk crystal in our DFT code (20 atoms): 7 s on 60 vCPUs (AMD EPYC).", "r²SCAN+rVV10 relaxation of a slab in our DFT code, 3 runs (60 to 140 atoms): 27 to 240 s each on 16 vCPUs (AMD EPYC, Intel Xeon).", "r²SCAN+rVV10 single point of a slab in our DFT code, 3 runs (60 to 140 atoms): 48 to 585 s each on 16 vCPUs (AMD EPYC).", "HSE06 band edges of Sb₂Te₃, at listed points and over the zone, in our DFT code (5 atoms): 10 s on 16 vCPUs (AMD EPYC).", "HSE06 band edges of Sb₂Te₃ over the zone, without and with spin–orbit coupling, each started from r²SCAN, in our DFT code (5 atoms): 398 s on 16 vCPUs (Intel Xeon).", "HSE06 band edges of Sn₂S₃, at listed points and over the zone, in our DFT code (20 atoms): 19 s on 16 vCPUs (AMD EPYC)."]}